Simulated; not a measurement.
{"material": "Fd-3m CoAl₂O₄(100) on I4₁/a BaWO₄(001)", "family": "junctions of semiconductors and insulators", "design": {"substrate": "BaWO4", "film": "CoAl2O4", "fit": 1}, "method": "One abrupt interface between two stoichiometric slabs in vacuum, at 0 K, with the film strained to the substrate. Indices are on the axes of each space group's standard setting. Each crystal was relaxed beforehand in r²SCAN+rVV10 in VASP. The learned potential PET-MAD ranked its faces and endings, and with D3 chose the arrangement, and but for magnetic metals and some other magnets set the film's thinning and inner displacements and each slab's far face, which DFT holds as they are. r²SCAN+rVV10 in our DFT code (PAW, 480 eV, dipole correction) relaxed up to 6 Å on each side of the interface, and the same atoms of each slab alone, for up to three pairs of endings. The values are those of the pair with the highest work of separation less the cost of its two cuts, which is the potential's less what the bare slabs gain in DFT. Band edges are those of the unstrained bulk crystals in HSE06, plus any spin–orbit shift from r²SCAN in VASP, lined up by the atoms' potentials in each slab's middle, and followed to the interface along any field there.", "check_against_measurements": {"summary": "The valence offsets were compared with published measurements on 103 pairs, whatever face was measured, and the conduction offsets on 40, many of them derived from measured gaps. They were 0.91 and 0.93 eV off (root mean square). Half of the valence offsets were within 0.38 eV, but 19 missed by over 1 eV, and the worst by 3.9 eV. Sorted afterwards, those with a face that is said to be made neutral by a partly filled plane, or with a warning of a field, did no better than predicting no change, and those with a gap of over 6 eV were about 1.2 eV off. The work and the dipole are unchecked. About a fifth of the library was added after this comparison: most of its magnets, ordered alloys and semimetals, every crystal of over 24 atoms, and those with Pr, Nd or a noble gas.", "properties": {"valence offset": {"bar": "missed, with a mean error in a change of 0.92 eV, against a bar of 0.35 and 1.76 for predicting no change", "least_change_taken_as_resolved": "0.95 eV"}, "conduction offset": {"bar": "missed, with a mean error in a change of 0.70 eV, against a bar of 0.35 and 1.42 for predicting no change", "least_change_taken_as_resolved": "0.95 eV"}}}, "known_limit": "Our DFT code often warns that a k-mesh, which is shifted off Γ, lacks the crystal's symmetry. For 107 bulk crystals with that warning, the HSE06 gaps were within 0.1 eV of VASP's. Its effect on the slabs is untested.", "warnings": ["HSE06 can miss a magnet's gap by over 1 eV. It makes those of iron(III)'s and chromium(III)'s oxides too wide, and those of manganese(II)'s compounds too narrow.", "Nothing tests how far the two crystals would react in time, or whether this interface could be grown. Other faces, endings or oxygen contents can give very different values."], "caution": "Some of these results are doubtful; see the notes after them.", "substrate": {"formula": "BaWO4", "space_group": "I4_1/a", "lattice_lengths_A": [5.609, 5.609, 12.56], "face": "(001)", "cells_in_the_ending": 1, "outer_planes_before_relaxing": "O₂, BaW at 1.0 Å, O₂ at 2.0 Å", "on_the_relaxed_bare_face": "each element's outermost atom lies at a depth of 0.0 Å for O, 0.9 Å for Ba and 1.0 Å for W", "hse06_gap_eV": 6.22, "r2scan_rvv10_gap_without_spin_orbit_coupling_eV": 5.19, "spin_orbit_coupling_included": true, "bare_ionisation_energy_eV": 8.03, "bare_electron_affinity_eV": 1.81}, "film": {"formula": "CoAl2O4", "space_group": "Fd-3m", "lattice_lengths_A": [8.068, 8.068, 8.068], "face": "(100)", "cells_in_the_ending": 1, "outer_planes_before_relaxing": "AlO₂, Co at 1.1 Å, Al₂O₄ at 2.1 Å (the cut goes through a plane of Al₂O₄, and leaves it partly filled, with AlO₂)", "on_the_relaxed_bare_face": "each element's outermost atom lies at a depth of 0.0 Å for O, 0.7 Å for Al and 1.1 Å for Co", "space_group_note": "The group is that without the spins. The cell was relaxed in a magnetic order of lower symmetry.", "note": "The lattice lengths are the unstrained crystal's, and the bare levels the strained film's.", "hse06_gap_eV": 5.09, "r2scan_rvv10_gap_without_spin_orbit_coupling_eV": 2.26, "spin_orbit_coupling_included": false, "bare_ionisation_energy_eV": 8.0, "bare_electron_affinity_eV": 2.91}, "fit": "1 cell of CoAl₂O₄(100) on 1 of BaWO₄(001), with [011] along [100], in 31.5 Å² and 99 atoms; the film is strained by −1.7% and −1.7% in the plane and +1.9% along its normal", "values": {"valence_offset_eV": 2.01, "conduction_offset_eV": 0.88, "work_of_separation_J_per_m2": 1.98, "shortest_distance_across_A": 1.86, "interface_dipole_eV": 1.98, "alignment": "staggered (type II), with the lower conduction edge in BaWO₄ and the higher valence edge in CoAl₂O₄"}, "standard_errors": {}, "definitions": {"valence_offset_eV": "The film's valence edge less the substrate's.", "conduction_offset_eV": "The film's conduction edge less the substrate's.", "work_of_separation_J_per_m2": "The energy to part the interface into two relaxed slabs, with the film still strained.", "shortest_distance_across_A": "The shortest distance between an atom of the substrate and one of the film.", "interface_dipole_eV": "How far joining raises the film's levels against the substrate's, from where a common vacuum level puts them."}, "search": ["the learned potential PET-MAD, with D3's dispersion, relaxed 64 placings of 2 pairs of endings, and has a work of separation of 2.07 J/m² for this one", "BaWO₄ ends, before relaxing and in one cell of its face, in O₂, BaW at 1.0 Å, O₂ at 2.0 Å", "CoAl₂O₄ ends, before relaxing and in one cell of its face, in AlO₂, Co at 1.1 Å, Al₂O₄ at 2.1 Å (the cut goes through a plane of Al₂O₄, and leaves it partly filled, with AlO₂)", "the potential has no spin, and was given Zn in place of Co"], "other_endings": ["in the same DFT with CoAl₂O₄ ending in another arrangement of the same planes, which ranks 0.43 J/m² behind: valence offset +0.46 eV, conduction offset −0.66 eV, dipole +0.44 eV and work of separation 1.55 J/m², with a bare ionisation energy of 8.00 eV for CoAl₂O₄ and Al–O nearest across (its joined cell's furthest atom, of O, moved 0.85 Å; less sure, for a rearranged bare slab)"], "bonding": "shortest distance across 1.86 Å (Al–O, the film's atom first); contacts within 1.17 times their covalent radii and 0.7 Å of both atoms' shortest: Al–O 6.4 per nm² at 1.86–1.90 Å, Co–O 3.2 per nm² at 2.10 Å, O–W 6.4 per nm² at 2.19–2.49 Å, O–Ba 6.4 per nm² at 2.71–2.75 Å", "magnetism": ["bulk CoAl₂O₄ is antiferromagnetic, with 2.6 µB on Co, which came lowest from 2 collinear starts in VASP's r²SCAN before it was relaxed, by 16 meV for each magnetic atom; longer and non-collinear orders weren't tried, and the real crystal's may differ", "in our DFT code's spheres, which differ from VASP's, its magnetic atoms nearest the interface have 2.4 µB on Co, against 2.4 µB on Co at the bare face; inside the slab they have 2.4 µB on Co", "CoAl₂O₄'s cells are counted as magnetic ones, and its slab's moments needn't cancel", "with spins started as in the bulk, the joined cell has 3.0 µB, and its parts 3.0"], "moments_of_the_structures_atoms_bohr_magnetons": [0.0, 0.0, 0.0, 0.0, 0.0, -0.0, -0.0, -0.0, 0.0, -0.0, -0.0, -0.0, 0.0, 0.0, 0.0, -0.0, -0.0, -0.0, 0.0, -0.0, 0.0, 0.0, 0.0, 0.0, -0.0, 0.0, 0.0, 0.0, 0.0, 0.0, 0.0, 0.0, 0.0, 0.0, 0.03, 0.0, 0.11, 0.0, 0.05, 2.38, -0.05, -0.06, -0.0, -0.0, 0.04, 0.05, -2.41, 0.06, 0.05, -0.0, -0.0, -0.06, -0.06, 2.4, -0.06, -0.06, 0.0, 0.0, 0.06, 0.06, -2.41, 0.06, 0.06, -0.0, 0.0, -0.06, -0.06, 2.41, -0.06, -0.06, -0.0, -0.0, 0.06, 0.06, -2.41, 0.06, 0.06, 0.0, 0.0, -0.06, -0.06, 2.42, -0.05, -0.05, 0.0, -0.0, 0.05, 0.06, -2.39, 0.06, 0.06, -0.0, -0.0, -0.05, -0.07, 2.43, -0.0, 0.0, 0.06], "structure": {"cell_A": [[5.609, 0.0, 0.0], [0.0, 5.609, 0.0], [0.0, 0.0, 50.4]], "symbols": "O O Ba W O O O O Ba W O O O O Ba W O O O O Ba W O O O O Ba W O O O O Ba W O O O Al O Co O O Al Al O O Co O O Al Al O O Co O O Al Al O O Co O O Al Al O O Co O O Al Al O O Co O O Al Al O O Co O O Al Al O O Co O O Al Al O O Co O Al O", "substrate_atoms": 36, "positions_from_the_learned_potential_A": [[1.21, 3.6, 6.54], [4.38, 2.01, 6.54], [2.81, 5.61, 7.46], [5.61, 2.8, 7.55], [4.8, 4.11, 8.49], [0.81, 1.49, 8.48], [3.53, 1.51, 9.62], [2.08, 4.1, 9.62], [0.0, 0.0, 10.6], [2.81, 2.8, 10.61], [1.51, 2.09, 11.6], [4.1, 3.52, 11.6], [4.1, 0.72, 12.74], [1.51, 4.89, 12.74], [0.0, 2.8, 13.74], [2.8, 0.0, 13.74], [2.09, 1.3, 14.74], [3.52, 4.31, 14.74], [0.72, 4.31, 15.88], [4.89, 1.3, 15.88], [2.8, 2.8, 16.88], [0.0, 0.0, 16.88], [4.31, 4.89, 17.88], [1.3, 0.72, 17.88], [1.3, 3.52, 19.02], [4.31, 2.09, 19.02], [2.8, 5.6, 20.11], [0.0, 2.8, 20.0], [4.92, 4.11, 20.98], [0.69, 1.49, 20.98], [3.35, 1.56, 22.62], [2.3, 3.9, 22.46], [5.55, 0.03, 23.09], [2.84, 2.82, 23.77], [1.47, 1.64, 24.61], [4.3, 3.81, 24.38], [3.01, 5.58, 43.86], [4.34, 4.87, 43.17], [0.25, 4.11, 43.3], [1.61, 5.58, 42.64], [4.16, 4.28, 41.48], [4.34, 1.83, 41.64], [2.93, 2.91, 41.24], [0.13, 3.07, 41.6], [1.5, 1.71, 41.47], [1.57, 4.22, 41.2], [4.25, 0.33, 40.4], [0.21, 2.95, 39.54], [2.73, 2.89, 39.43], [1.46, 4.35, 39.36], [1.42, 1.54, 39.38], [2.72, 0.16, 39.23], [0.18, 0.15, 39.24], [4.32, 2.95, 38.33], [1.43, 1.42, 37.46], [1.47, 4.49, 37.46], [0.05, 0.15, 37.32], [2.85, 0.15, 37.32], [4.27, 4.49, 37.17], [4.24, 1.42, 37.17], [1.45, 2.96, 36.29], [2.99, 0.13, 35.4], [5.52, 0.17, 35.4], [4.25, 1.55, 35.26], [4.25, 4.36, 35.26], [5.52, 2.97, 35.12], [2.99, 2.94, 35.12], [1.45, 0.15, 34.23], [4.24, 4.22, 33.35], [4.27, 1.69, 33.35], [2.85, 2.95, 33.2], [0.05, 2.96, 33.2], [1.47, 1.69, 33.06], [1.43, 4.22, 33.06], [4.25, 0.15, 32.18], [0.18, 2.94, 31.29], [2.71, 2.97, 31.29], [1.45, 4.36, 31.15], [1.45, 1.55, 31.15], [2.71, 0.17, 31.01], [0.18, 0.13, 31.01], [4.25, 2.89, 30.12], [1.45, 1.42, 29.23], [1.45, 4.49, 29.24], [0.06, 0.15, 29.08], [2.85, 0.16, 29.11], [4.26, 4.49, 29.04], [4.26, 1.38, 28.93], [1.5, 2.96, 28.04], [2.99, 0.07, 27.16], [5.51, 0.07, 27.15], [4.19, 1.49, 26.92], [4.22, 4.27, 27.23], [5.51, 2.96, 26.91], [3.06, 2.93, 26.98], [1.49, 5.6, 25.95], [4.42, 1.49, 25.09], [0.1, 2.79, 25.13], [1.35, 4.06, 24.81]], "relaxed_positions_A": [[1.21, 3.6, 6.54], [4.38, 2.01, 6.54], [2.81, 5.61, 7.46], [5.61, 2.8, 7.55], [4.8, 4.11, 8.49], [0.81, 1.49, 8.48], [3.53, 1.51, 9.62], [2.08, 4.1, 9.62], [0.0, 0.0, 10.6], [2.81, 2.8, 10.61], [1.51, 2.09, 11.6], [4.1, 3.52, 11.6], [4.1, 0.72, 12.74], [1.51, 4.89, 12.74], [0.0, 2.8, 13.74], [2.8, 0.0, 13.74], [2.09, 1.3, 14.74], [3.52, 4.31, 14.74], [0.72, 4.31, 15.88], [4.89, 1.3, 15.88], [2.8, 2.8, 16.88], [0.0, 0.0, 16.88], [4.31, 4.89, 17.88], [1.3, 0.72, 17.88], [1.3, 3.52, 19.02], [4.31, 2.09, 19.02], [2.79, 5.6, 20.14], [0.0, 2.8, 20.0], [4.93, 4.11, 20.99], [0.68, 1.49, 20.99], [3.33, 1.56, 22.61], [2.29, 3.92, 22.45], [5.54, 0.04, 23.08], [2.82, 2.83, 23.75], [1.47, 1.65, 24.59], [4.31, 3.8, 24.34], [3.02, 5.58, 43.88], [4.34, 4.88, 43.19], [0.25, 4.11, 43.32], [1.61, 5.59, 42.65], [4.17, 4.28, 41.5], [4.34, 1.83, 41.66], [2.94, 2.91, 41.26], [0.14, 3.07, 41.62], [1.5, 1.72, 41.49], [1.58, 4.22, 41.21], [4.26, 0.34, 40.41], [0.21, 2.95, 39.56], [2.73, 2.89, 39.44], [1.46, 4.35, 39.37], [1.42, 1.54, 39.39], [2.72, 0.17, 39.25], [0.18, 0.15, 39.26], [4.33, 2.96, 38.35], [1.43, 1.42, 37.48], [1.47, 4.5, 37.47], [0.05, 0.16, 37.33], [2.85, 0.16, 37.33], [4.27, 4.5, 37.19], [4.24, 1.42, 37.19], [1.45, 2.96, 36.3], [2.99, 0.14, 35.42], [5.52, 0.17, 35.42], [4.25, 1.56, 35.28], [4.26, 4.36, 35.28], [5.52, 2.98, 35.13], [2.99, 2.94, 35.13], [1.45, 0.15, 34.25], [4.24, 4.23, 33.36], [4.27, 1.69, 33.36], [2.85, 2.96, 33.22], [0.05, 2.96, 33.22], [1.47, 1.69, 33.08], [1.43, 4.23, 33.08], [4.25, 0.16, 32.19], [0.18, 2.94, 31.31], [2.72, 2.98, 31.31], [1.45, 4.36, 31.16], [1.45, 1.56, 31.17], [2.72, 0.17, 31.02], [0.18, 0.14, 31.02], [4.25, 2.89, 30.13], [1.45, 1.42, 29.23], [1.46, 4.5, 29.25], [0.06, 0.15, 29.09], [2.85, 0.16, 29.12], [4.26, 4.5, 29.04], [4.26, 1.37, 28.92], [1.5, 2.96, 28.04], [2.98, 0.07, 27.16], [5.52, 0.06, 27.15], [4.2, 1.48, 26.92], [4.22, 4.26, 27.24], [5.5, 2.95, 26.9], [3.06, 2.93, 26.97], [1.49, 5.64, 25.93], [4.42, 1.48, 25.09], [0.1, 2.78, 25.12], [1.35, 4.06, 24.81]], "largest_force_eV_per_A": 0.036}, "notes_on_the_results": {"warnings": ["CoAl₂O₄'s bare levels, and so the dipole, are those of its partly filled plane, and may be far from a real surface's. So may the line-up, where the crystals hardly bond."]}, "run_times": ["structure search with the learned potential PET-MAD and D3 (99 atoms): 460 s on 16 vCPUs (AMD EPYC).", "r²SCAN+rVV10 potentials and edges of a bulk crystal in our DFT code, 2 runs (12 to 14 atoms): 6 to 10 s each on 16 vCPUs (AMD EPYC).", "HSE06 band edges of a bulk crystal in our DFT code, 2 runs (12 to 14 atoms): 25 to 35 s each on 16 vCPUs (AMD EPYC, Intel Xeon).", "r²SCAN+rVV10 relaxation of a slab in our DFT code, 5 runs (36 to 99 atoms): 66 to 470 s each on 16 vCPUs (AMD EPYC, Intel Xeon).", "r²SCAN+rVV10 single point of a slab in our DFT code, 5 runs (36 to 99 atoms): 13 to 406 s each on 16 vCPUs (AMD EPYC)."]}